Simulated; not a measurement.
{"series": "Ni at the Σ7 (21-30)[0001] symmetric tilt boundary of hcp metals", "what_changes": "the host", "about": "These values are gathered from the members' own records, and the series may have further members that aren't given here. A pair of members is compared in the methods that have both. The methods disagree on it if two put it in opposite orders, each by more than any stated margin, and it's otherwise too close to tell if one is within that margin. Signs are counted likewise. A percentage is null where the mean size is within the margin. Agreement between methods doesn't show that they're right.", "quantities": [{"quantity": "segregation energy, in eV: the guest's lowest form at the boundary less its lowest in the bulk, so negative where it's bound", "methods_and_checks": [{"for": ["Co"], "about": "In our tests on 14 cases in metals, twice the area moved the lowest segregation energy by 0.04 eV on average (6% of the mean size, and at most 0.20 eV), and the change in the work of separation by 0.05 eV on average (5% of the mean size, and at most 0.39 eV). Harder searches on other potentials found a form over 0.05 eV lower, in the bulk or at the boundary, in none of 40 random cases, and on the faces in 1 of 40. This sort missed its lab check, of segregation energies in metals. Differences between guests' enthalpies in one metal were off by 0.43 eV, or 139% of their measured size. The median of three of our higher-energy boundaries stood for a polycrystal. Ours is the lowest site's energy at 0 K, while a measurement is made hot, and averages over many sites."}, {"for": ["Ru"], "about": "r²SCAN relaxations, from a learned potential's search, with the other methods as single points on those structures, scaled to their own lattices. They're at 0 K, with one guest in a small periodic cell. In our tests on 14 cases in metals, twice the area moved the lowest segregation energy by 0.04 eV on average (6% of the mean size, and at most 0.20 eV), and the change in the work of separation by 0.05 eV on average (5% of the mean size, and at most 0.39 eV). Harder searches on other potentials found a form over 0.05 eV lower, in the bulk or at the boundary, in none of 40 random cases, and on the faces in 1 of 40. This sort missed its lab check, of segregation energies in metals. Differences between guests' enthalpies in one metal were off by 0.43 eV, or 139% of their measured size. The median of three of our higher-energy boundaries stood for a polycrystal. Ours is the lowest site's energy at 0 K, while a measurement is made hot, and averages over many sites."}], "members": [{"member": "Co"}, {"member": "Ru", "r²SCAN": -0.55, "PBEsol": -0.59, "RPBE": -0.49}]}, {"quantity": "change in the ideal work of separation, in eV for each guest, when the boundary is parted into two free faces, with the guest in its lowest form on or just under either face", "methods_and_checks": [{"for": ["Co"], "about": "In our tests on 14 cases in metals, twice the area moved the lowest segregation energy by 0.04 eV on average (6% of the mean size, and at most 0.20 eV), and the change in the work of separation by 0.05 eV on average (5% of the mean size, and at most 0.39 eV). Harder searches on other potentials found a form over 0.05 eV lower, in the bulk or at the boundary, in none of 40 random cases, and on the faces in 1 of 40. This sort passed its lab check, of the sign of a guest's effect on cohesion in metals. Most of those measurements are loose, and the size of the change is unchecked."}, {"for": ["Ru"], "about": "r²SCAN relaxations, from a learned potential's search, with the other methods as single points on those structures, scaled to their own lattices. They're at 0 K, with one guest in a small periodic cell. In our tests on 14 cases in metals, twice the area moved the lowest segregation energy by 0.04 eV on average (6% of the mean size, and at most 0.20 eV), and the change in the work of separation by 0.05 eV on average (5% of the mean size, and at most 0.39 eV). Harder searches on other potentials found a form over 0.05 eV lower, in the bulk or at the boundary, in none of 40 random cases, and on the faces in 1 of 40. This sort passed its lab check, of the sign of a guest's effect on cohesion in metals. Most of those measurements are loose, and the size of the change is unchecked."}], "members": [{"member": "Co"}, {"member": "Ru", "note": "In r²SCAN, PBEsol and RPBE, on the faces, the cell without the guest is magnetic, which may be an artefact.", "r²SCAN": -0.29, "PBEsol": -0.46, "RPBE": -0.42}]}]}